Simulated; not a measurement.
{"property": "migration barrier, by several methods", "host": "SrF2", "host_structure": "fluorite-type", "defect": "vacancy of Sr", "charge": -2, "unpaired_electrons": 0, "definition": "One hop of an atom of Sr into the fully charged vacancy, over the shortest distance between two sites of that element (in r²SCAN's perfect crystal, 4.09 Å), counted from the lower of its two ends. It had one elastic band, and no other path or form was sought, so it needn't be the barrier to long-range diffusion. That charge needn't be the stable one.", "in_every_method": "The structures are r²SCAN's, in fixed supercells on the host's r²SCAN lattice, and the other methods' values are at those. A method shares the doubts of those that it builds on. There is no zero-point, thermal or spin–orbit term, and the two functionals have no added dispersion term. The supercells have no spin polarisation. A charged cell has a uniform background, and no correction, which would nearly cancel in a barrier.", "check_against_measurements": "The measured barriers were in cubic halides, LiH, MgO and SrTiO₃, and all but one were under 1 eV, so they say little of other oxides, nitrides or higher charges, whose errors may be several times as large.", "methods": [{"method": "r²SCAN", "program": "dft", "how": "Plane-wave PAW DFT at 520 eV, in 324 sites. The structures were relaxed with Γ alone, and the value is from single points with one mean-value k-point.", "known_error": "It missed 18 measured barriers of vacancies in simple salts and oxides by 0.10 eV on average (at worst 0.34 too low).", "barrier_eV": 2.23, "energies_of_the_band's_images_as_relaxed_eV": [0.0, 0.39, 1.37, 2.23, 2.23, 0.84, 0.0]}, {"method": "HSE06", "program": "dft", "how": "r²SCAN's value, plus the change from r²SCAN to HSE06 in self-consistent single points, in 96 sites at 520 eV with one mean-value k-point.", "known_error": "It missed 18 measured barriers of vacancies in simple salts and oxides by 0.12 eV on average (at worst 0.38 too low).", "barrier_eV": 2.17}, {"method": "RPA+ on r²SCAN's orbitals", "program": "dft", "how": "r²SCAN's value, plus the change from r²SCAN to exact exchange with random-phase correlation and a local short-range correction, evaluated once on r²SCAN's orbitals. That is for the whole cell of 96 sites at 500 eV, without the cores' correlation, at the one k-point (½, ½, 0).", "known_error": "It missed 18 measured barriers of vacancies in simple salts and oxides by 0.09 eV on average (at worst 0.33 too low). Another k-point moved its change by up to 0.24 eV in a test with a small gap, and by 0.03 or less in four others.", "barrier_eV": 2.3, "each_run_with_its_scf": ["23.7 minutes on 32 vCPUs, with 24 GiB", "29.2 minutes on 32 vCPUs, with 24 GiB"]}, {"method": "RPA+ on HSE06's orbitals", "program": "dft", "how": "HSE06's value, plus the change from HSE06 to exact exchange with random-phase correlation and a local short-range correction, evaluated once on HSE06's orbitals. That is for the whole cell of 96 sites at 500 eV, without the cores' correlation, at the one k-point (½, ½, 0).", "known_error": "It missed 18 measured barriers of vacancies in simple salts and oxides by 0.09 eV on average (at worst 0.34 too low). Other k-points moved its change by up to 0.05 eV in five hops in Si and Ge.", "barrier_eV": 2.29, "each_run_with_its_scf": ["36.2 minutes on 32 vCPUs, with 28 GiB", "31.2 minutes on 32 vCPUs, with 28 GiB"]}, {"method": "CCSD(T) embedded in RPA+", "program": "dft", "how": "The value in RPA+ on HSE06's orbitals, plus the change when coupled cluster with singles, doubles and perturbative triples replaces it for 72 electrons on and around 1 Sr and 8 F, in the same cell and at the same k-point. It keeps about 8 to 11 virtual natural orbitals for each occupied one, with an MP2 correction for more. The rest of the crystal stays in RPA+.", "known_error": "It missed 18 measured barriers of vacancies in simple salts and oxides by 0.09 eV on average (at worst 0.34 too low). A larger region or more virtual orbitals moved it by up to 0.03 eV in five simple closed-shell hops.", "barrier_eV": 2.3, "each_run_with_its_scf_and_rpa": ["98.8 minutes on 32 vCPUs, with 38 GiB", "98.8 minutes on 32 vCPUs, with 38 GiB"]}], "warnings_in_those_runs": {"correlation_precision": "With these settings, the correlated method runs partly below double precision."}, "structures": {"about": "r²SCAN's places in the smaller cell, in Å, of the atoms near the change, at the minimum and then at the saddle, where like atoms are paired by nearness. A star marks CCSD(T)'s region.", "unit_cell_ang": [[5.791, 0.0, 0.0], [0.0, 5.791, 0.0], [0.0, 0.0, 5.791]], "supercell_ang": [[11.582, 0.0, 0.0], [0.0, 11.582, 0.0], [0.0, 0.0, 11.582]], "atoms": ["Sr* 0.00 0.00 0.00 → 0.55 0.00 1.70", "F* 1.25 -1.61 1.25 → 1.54 -1.96 1.48", "F* 1.25 1.61 1.25 → 1.54 1.96 1.49", "F* -1.52 1.45 1.41 → -1.39 1.47 1.56", "F* -1.52 -1.45 1.41 → -1.39 -1.47 1.56", "F* 1.41 1.45 -1.52 → 1.53 1.54 -1.51", "F* 1.41 -1.45 -1.52 → 1.53 -1.54 -1.51", "F* -1.49 1.45 -1.49 → -1.59 1.55 -1.57", "F* -1.49 -1.45 -1.49 → -1.59 -1.55 -1.57", "F 1.25 -1.61 4.47 → 1.20 -1.48 4.22", "F 1.25 1.61 4.47 → 1.20 1.48 4.23"]}, "run_times": ["r²SCAN relaxation of the crystal, in the DFT code (12 atoms): 13 s on 16 vCPUs (AMD EPYC).", "r²SCAN relaxation, in the DFT code, 4 runs (95 to 323 atoms): 20 to 120 s each on 16 vCPUs (AMD EPYC).", "r²SCAN elastic band, in the DFT code, 2 runs (95 to 323 atoms): 66 to 285 s each on 32 vCPUs (AMD EPYC).", "r²SCAN single point, in the DFT code, 4 runs (95 to 323 atoms): 12 to 128 s each on 16 vCPUs (AMD EPYC).", "HSE06 single point, in the DFT code, 2 runs (95 atoms): 49 to 71 s each on 16 vCPUs (AMD EPYC).", "RPA+ single point on r²SCAN's orbitals, in the DFT code, 2 runs (95 atoms): 1,424 to 1,755 s each on 32 vCPUs (AMD EPYC).", "RPA+ single point on HSE06's orbitals, in the DFT code, 2 runs (95 atoms): 1,877 to 2,176 s each on 32 vCPUs (AMD EPYC).", "CCSD(T) within RPA+ single point on HSE06's orbitals, in the DFT code, 2 runs (95 atoms): 5,929 to 5,931 s each on 32 vCPUs (AMD EPYC)."]}